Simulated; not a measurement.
{"formula": "LaVSi", "space_group": "P4/nmm", "property": "a calculation that gave no result", "of": {"calculation": "magnetocrystalline anisotropy", "settings": {"functional": "r2SCAN", "self-consistent": false}}, "method": {"name": "magnetocrystalline anisotropy, for the crystal as relaxed in r²SCAN", "program": "dft"}, "caution": "The crystal's structure or ground state is in some doubt; see the notes after the results.", "structure": {"origin_choice": 2, "cell": {"a": 3.926, "c": 8.496}, "sites": [["La", "2c", 0.25, 0.25, 0.3381], ["V", "2a", 0.75, 0.25, 0], ["Si", "2c", 0.25, 0.25, 0.8134]], "relaxed_in": "r²SCAN", "starting_structure": "a guess, made by putting other elements into a known structure and scaling its cell"}, "ground_state": {"method": "r²SCAN", "program": "dft", "energy_above_hull_meV_per_atom": 124, "magnetic_order": "antiferromagnetic", "kind_of_order_is_decided_in_this_method": false}, "notes_on_the_results": {"notes": ["The anisotropy is not settled, since the spins' response to spin–orbit coupling could not be solved.", "The remaining notes are on the crystal's structure and ground state.", "The magnetic order is undecided, since the lowest states are too close to rank with confidence. DFT often gives a metal weak moments that the real one lacks, so this one's may not be real.", "In its magnetic order, a distortion strains the crystal by up to 0.2%, which is averaged out in the structure that is given."]}, "run_times": {"this_calculation": ["r²SCAN single point with force-theorem magnetic anisotropy, stopped by an error, 2 runs (12 atoms, 180 k-points, spin-polarised): 84 s to 2.6 min each on 16 vCPUs (AMD EPYC)."]}}